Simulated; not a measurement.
{"series": "Wet etching of SiH(SiH₃)₂–SiH₃ by F⁻", "what_changes": "the number of explicit waters", "about": "These values are gathered from the members' own records, and the series may have further members that aren't given here. A pair of members is compared in the methods that have both. The methods disagree on it if two put it in opposite orders, each by more than any stated margin, and it's otherwise too close to tell if one is within that margin. Signs are counted likewise. A percentage is null where the mean size is within the margin. Agreement between methods doesn't show that they're right.", "quantities": [{"quantity": "the free-energy barrier at 25 °C, in kJ/mol, as the largest rise from the separate reactants, their complex or an intermediate", "methods_and_checks": ["Each cluster is a free molecule, whose name gives the bond that breaks after a dash, or as atoms 1 and 2 of its SMILES, and one step's rate isn't a film's etch rate. The functionals' values are def2-TZVPD single points by PySCF 2.15.1, in SMD water unless another continuum is named, on B3LYP-D4's structures, which a learned potential proposed, and with B3LYP-D4's vibrations. Any CCSD(T) is Psi4 1.11's DLPNO, with MP2's correction to the basis limit and ωB97M-V's solvation. The separate reactants are the cluster alone, and the etchant with its waters, each at 1 mol/L but for water, which is pure. Every method's barrier is along the path whose top is the lowest found by ωB97M-V, though it may start from a minimum beside that path, and every method's highest free energy is on that same path, which needn't be the lowest by the other methods. These calculations missed their check against measurements. ωB97M-V's barriers are 13 kJ/mol (17%) off on average for molecules in water, and order 49 of 53 clearly different pairs rightly, but its differences are about as far off as the measured ones are large. Against films' etch rates it's 27 kJ/mol (30%) off for Si, Ge and their compounds, and 44 (54%) too low for metals' oxides. It orders only 24 of 35 clear pairs of films rightly, and wrongly makes nitride faster than silica in dilute HF, and Ge slower than Si in H₂O₂.", {"for": ["no further water molecules", "1 further water molecule"], "about": "The continuum alone hydrates a small ion too weakly, so with few waters the separate reactants lie too high, by tens of kJ/mol where there are none, and the levels above them are too low. The barrier can still be much higher, with so little water to carry a proton or hydrate the group that leaves."}], "members": [{"member": "no further water molecules", "note": "Associative. Its record lists a doubt.", "ωB97M-V": 63.0, "PBE0-D3(BJ)": 73.2, "r²SCAN-D4": 71.4, "LC-ωPBE-D3(BJ)": 77.5, "CCSD(T)": 61.8, "ωB97M-V in C-PCM": 64.5}, {"member": "1 further water molecule", "note": "Associative.", "ωB97M-V": 71.3, "PBE0-D3(BJ)": 84.7, "r²SCAN-D4": 79.1, "LC-ωPBE-D3(BJ)": 97.0, "CCSD(T)": 83.9, "ωB97M-V in C-PCM": 70.1}, {"member": "2 further water molecules", "note": "Associative.", "ωB97M-V": 94.4, "PBE0-D3(BJ)": 108.6, "r²SCAN-D4": 104.4, "LC-ωPBE-D3(BJ)": 118.7, "CCSD(T)": 107.7, "ωB97M-V in C-PCM": 91.5}, {"member": "3 further water molecules", "note": "Associative.", "ωB97M-V": 109.8, "PBE0-D3(BJ)": 120.0, "r²SCAN-D4": 115.2, "LC-ωPBE-D3(BJ)": 131.1, "CCSD(T)": 126.1, "ωB97M-V in C-PCM": 103.0}, {"member": "4 further water molecules", "note": "Associative.", "ωB97M-V": 123.1, "PBE0-D3(BJ)": 135.1, "r²SCAN-D4": 131.3, "LC-ωPBE-D3(BJ)": 146.9, "CCSD(T)": 142.8, "ωB97M-V in C-PCM": 116.2}, {"member": "6 further water molecules", "note": "Direct.", "ωB97M-V": 133.5, "PBE0-D3(BJ)": 137.0, "r²SCAN-D4": 134.8, "LC-ωPBE-D3(BJ)": 154.1, "ωB97M-V in C-PCM": 119.8}], "agreement": {"margin": 4.0, "all methods": {"on_each_member's_sign": {"agree": 6, "disagree": 0}, "on_each_pair's_order": {"agree": 14, "disagree": 0, "too_close_to_tell": 1}}, "PBE0-D3(BJ) against ωB97M-V": {"on_each_member's_sign": {"agree": 6, "disagree": 0}, "on_each_pair's_order": {"agree": 14, "disagree": 0, "too_close_to_tell": 1}, "mean_difference": 10.6, "mean_absolute_difference_as_percent_of_the_mean_size": 10.7, "mean_absolute_difference_in_changes_between_members_as_percent_of_their_mean_size": 12.4}, "r²SCAN-D4 against ωB97M-V": {"on_each_member's_sign": {"agree": 6, "disagree": 0}, "on_each_pair's_order": {"agree": 14, "disagree": 0, "too_close_to_tell": 1}, "mean_difference": 6.85, "mean_absolute_difference_as_percent_of_the_mean_size": 6.9, "mean_absolute_difference_in_changes_between_members_as_percent_of_their_mean_size": 10.1}, "LC-ωPBE-D3(BJ) against ωB97M-V": {"on_each_member's_sign": {"agree": 6, "disagree": 0}, "on_each_pair's_order": {"agree": 15, "disagree": 0}, "mean_difference": 21.7, "mean_absolute_difference_as_percent_of_the_mean_size": 21.9, "mean_absolute_difference_in_changes_between_members_as_percent_of_their_mean_size": 13.3}, "ωB97M-V in C-PCM against ωB97M-V": {"on_each_member's_sign": {"agree": 6, "disagree": 0}, "on_each_pair's_order": {"agree": 14, "disagree": 0, "too_close_to_tell": 1}, "mean_difference": -5.0, "mean_absolute_difference_as_percent_of_the_mean_size": 5.5, "mean_absolute_difference_in_changes_between_members_as_percent_of_their_mean_size": 18.5}, "CCSD(T) against ωB97M-V": {"on_each_member's_sign": {"agree": 5, "disagree": 0}, "on_each_pair's_order": {"agree": 10, "disagree": 0}, "mean_difference": 12.1, "mean_absolute_difference_as_percent_of_the_mean_size": 13.7, "mean_absolute_difference_in_changes_between_members_as_percent_of_their_mean_size": 28.7}}}, {"quantity": "the path's highest free energy above the separate reactants at 25 °C, in kJ/mol", "methods_and_checks": ["Each cluster is a free molecule, whose name gives the bond that breaks after a dash, or as atoms 1 and 2 of its SMILES, and one step's rate isn't a film's etch rate. The functionals' values are def2-TZVPD single points by PySCF 2.15.1, in SMD water unless another continuum is named, on B3LYP-D4's structures, which a learned potential proposed, and with B3LYP-D4's vibrations. Any CCSD(T) is Psi4 1.11's DLPNO, with MP2's correction to the basis limit and ωB97M-V's solvation. The separate reactants are the cluster alone, and the etchant with its waters, each at 1 mol/L but for water, which is pure. Every method's barrier is along the path whose top is the lowest found by ωB97M-V, though it may start from a minimum beside that path, and every method's highest free energy is on that same path, which needn't be the lowest by the other methods. These calculations missed their check against measurements. ωB97M-V's barriers are 13 kJ/mol (17%) off on average for molecules in water, and order 49 of 53 clearly different pairs rightly, but its differences are about as far off as the measured ones are large. Against films' etch rates it's 27 kJ/mol (30%) off for Si, Ge and their compounds, and 44 (54%) too low for metals' oxides. It orders only 24 of 35 clear pairs of films rightly, and wrongly makes nitride faster than silica in dilute HF, and Ge slower than Si in H₂O₂.", {"for": ["no further water molecules", "1 further water molecule"], "about": "The continuum alone hydrates a small ion too weakly, so with few waters the separate reactants lie too high, by tens of kJ/mol where there are none, and the levels above them are too low. The barrier can still be much higher, with so little water to carry a proton or hydrate the group that leaves."}], "members": [{"member": "no further water molecules", "ωB97M-V": 38.3, "PBE0-D3(BJ)": 51.9, "r²SCAN-D4": 42.1, "LC-ωPBE-D3(BJ)": 69.2, "CCSD(T)": 43.5, "ωB97M-V in C-PCM": 37.5}, {"member": "1 further water molecule", "ωB97M-V": 71.3, "PBE0-D3(BJ)": 84.7, "r²SCAN-D4": 79.1, "LC-ωPBE-D3(BJ)": 97.0, "CCSD(T)": 83.9, "ωB97M-V in C-PCM": 70.1}, {"member": "2 further water molecules", "ωB97M-V": 94.4, "PBE0-D3(BJ)": 108.6, "r²SCAN-D4": 104.4, "LC-ωPBE-D3(BJ)": 118.7, "CCSD(T)": 107.7, "ωB97M-V in C-PCM": 91.5}, {"member": "3 further water molecules", "ωB97M-V": 109.8, "PBE0-D3(BJ)": 120.0, "r²SCAN-D4": 115.2, "LC-ωPBE-D3(BJ)": 131.1, "CCSD(T)": 126.1, "ωB97M-V in C-PCM": 103.0}, {"member": "4 further water molecules", "ωB97M-V": 123.1, "PBE0-D3(BJ)": 135.1, "r²SCAN-D4": 131.3, "LC-ωPBE-D3(BJ)": 146.9, "CCSD(T)": 142.8, "ωB97M-V in C-PCM": 116.2}, {"member": "6 further water molecules", "ωB97M-V": 133.5, "PBE0-D3(BJ)": 137.0, "r²SCAN-D4": 134.8, "LC-ωPBE-D3(BJ)": 154.1, "ωB97M-V in C-PCM": 119.8}], "agreement": {"margin": 4.0, "all methods": {"on_each_member's_sign": {"agree": 6, "disagree": 0}, "on_each_pair's_order": {"agree": 14, "disagree": 0, "too_close_to_tell": 1}}, "PBE0-D3(BJ) against ωB97M-V": {"on_each_member's_sign": {"agree": 6, "disagree": 0}, "on_each_pair's_order": {"agree": 14, "disagree": 0, "too_close_to_tell": 1}, "mean_difference": 11.2, "mean_absolute_difference_as_percent_of_the_mean_size": 11.7, "mean_absolute_difference_in_changes_between_members_as_percent_of_their_mean_size": 10.1}, "r²SCAN-D4 against ωB97M-V": {"on_each_member's_sign": {"agree": 6, "disagree": 0}, "on_each_pair's_order": {"agree": 14, "disagree": 0, "too_close_to_tell": 1}, "mean_difference": 6.08, "mean_absolute_difference_as_percent_of_the_mean_size": 6.4, "mean_absolute_difference_in_changes_between_members_as_percent_of_their_mean_size": 9.1}, "LC-ωPBE-D3(BJ) against ωB97M-V": {"on_each_member's_sign": {"agree": 6, "disagree": 0}, "on_each_pair's_order": {"agree": 15, "disagree": 0}, "mean_difference": 24.4, "mean_absolute_difference_as_percent_of_the_mean_size": 25.7, "mean_absolute_difference_in_changes_between_members_as_percent_of_their_mean_size": 10.1}, "ωB97M-V in C-PCM against ωB97M-V": {"on_each_member's_sign": {"agree": 6, "disagree": 0}, "on_each_pair's_order": {"agree": 14, "disagree": 0, "too_close_to_tell": 1}, "mean_difference": -5.38, "mean_absolute_difference_as_percent_of_the_mean_size": 5.7, "mean_absolute_difference_in_changes_between_members_as_percent_of_their_mean_size": 13.2}, "CCSD(T) against ωB97M-V": {"on_each_member's_sign": {"agree": 5, "disagree": 0}, "on_each_pair's_order": {"agree": 10, "disagree": 0}, "mean_difference": 13.4, "mean_absolute_difference_as_percent_of_the_mean_size": 15.4, "mean_absolute_difference_in_changes_between_members_as_percent_of_their_mean_size": 15.7}}}]}